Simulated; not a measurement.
{"formula": "SbBO3", "space_group": "P2_1/c", "property": "lattice thermal conductivity", "of": {"temperature_K": 300}, "method": {"name": "the phonons' Boltzmann equation with three-phonon, four-phonon and isotope scattering, and wave-like tunnelling between branches, on forces from r²SCAN+rVV10", "program": "The DFT code, phono3py 4.13 and FourPhonon 1.3, with our own scripts for the force constants", "known_error": "In our test of r²SCAN near 300 K on 44 crystals that are bonded in three dimensions, it lay typically 13% above single crystals' measured values and 50% above polycrystals', and one in ten was off by a factor of 2."}, "notes": ["The crystal is taken as perfectly ordered, and any mixing of its elements on one kind of site, as in a solid solution, would usually lower the conductivity, and greatly if their masses differ widely.", "The conductivity is a mean over directions, for the perfect lattice as it is at 0 K, whether or not that survives to this temperature.", "The force constants were fitted to the forces in 70 randomly displaced supercells, with Born charges found by perturbation theory with r²SCAN.", "The strongest bonds set the cubic forces' share, which says little of a loosely held atom.", "The carriers' medians are weighted by the heat that each mode carries, and that of the free path needn't be the product of the other two. These medians follow whichever modes still carry the heat, so more scattering can raise them.", "Branches are counted from the lowest at each wavevector.", "The phonons' mesh has 315 wavevectors, and a listed mode's share of the heat is that of all its equivalent wavevectors together. The modes nearest Γ also stand for the longer waves that the mesh misses, so their shares, and those of the lowest frequencies, depend on the mesh. The four-phonon rates are sampled at random, so the lifetime and share of a mode that is scattered mostly that way can be far off.", "Tunnelling between branches is in the conductivity, and is left out of the shares of the heat and of the medians.", "An element's sites are numbered in the order in which the structure lists them.", "Wavevectors q are in the reciprocal axes of the conventional cell.", "The values leave out spin–orbit coupling.", "The remaining notes are on the crystal's structure and ground state.", "The gap in r²SCAN+rVV10 is typically 20 to 30% too narrow, by our tests."], "caution": "The crystal's structure or ground state is in some doubt; see the notes after the results.", "values": {"conductivity_W_per_m_K": 2.0, "conductivity_by_axis_W_per_m_K": {"a": 2.4, "b": 1.7, "c": 2.0}, "principal_conductivities_W_per_m_K": [1.7, 1.7, 2.5], "isotopically_pure_conductivity_W_per_m_K": 2.0, "conductivity_in_100_nm_grains_W_per_m_K": 1.7, "conductivity_by_axis_within_one_100_nm_grain_W_per_m_K": {"a": 2.1, "b": 1.4, "c": 1.7}, "frequency_below_which_heat_is_carried_in_100_nm_grains_cm-1": {"50%": 54, "90%": 378}, "percent_of_heat_by_the_lowest_three_branches_in_100_nm_grains": 57, "lattice_thermal_diffusivity_mm2_per_s": 0.95, "isochoric_heat_capacity_MJ_per_m3_K": 2.09, "heat_carriers": {"median_free_path_nm": 12, "median_speed_km_per_s": 2.3, "median_lifetime_ps": 4.9, "percent_of_heat_capacity_that_carries_half_the_heat": 1.1}, "frequency_below_which_heat_is_carried_cm-1": {"50%": 47, "90%": 362}, "percent_of_heat_by_frequency_cm-1": {"0 to 50": 54, "50 to 100": 19, "100 to 150": 5, "150 to 200": 4, "200 to 250": 3, "250 to 300": 3, "300 to 350": 1, "350 to 400": 5, "400 to 450": 1, "over 450": 4}, "percent_of_heat_by_branch": {"1": 18, "2": 24, "3": 22, "4": 4, "5": 3, "6": 2, "7 to 60": 28}, "modes_that_carry_the_most_heat": [{"branch": 3, "at": "q = (0, 1/9, 0)", "equivalent_wavevectors": 2, "frequency_cm-1": 28, "speed_km_per_s": 3.6, "lifetime_ps": 24, "percent_of_heat": 3.4}, {"branch": 2, "at": "q = (1/7, 1/9, 0)", "equivalent_wavevectors": 4, "frequency_cm-1": 31, "speed_km_per_s": 3.5, "lifetime_ps": 14, "percent_of_heat": 3.1}, {"branch": 3, "at": "q = (1/7, 1/9, 0)", "equivalent_wavevectors": 4, "frequency_cm-1": 39, "speed_km_per_s": 4.1, "lifetime_ps": 9.6, "percent_of_heat": 3.0}, {"branch": 3, "at": "q = (0, 0, 1/5)", "equivalent_wavevectors": 2, "frequency_cm-1": 30, "speed_km_per_s": 3.6, "lifetime_ps": 19, "percent_of_heat": 3.0}, {"branch": 3, "at": "q = (1/7, 0, 0)", "equivalent_wavevectors": 2, "frequency_cm-1": 34, "speed_km_per_s": 4.3, "lifetime_ps": 11, "percent_of_heat": 2.2}, {"branch": 2, "at": "q = (0, 1/9, 0)", "equivalent_wavevectors": 2, "frequency_cm-1": 28, "speed_km_per_s": 3.5, "lifetime_ps": 17, "percent_of_heat": 2.2}, {"branch": 1, "at": "q = (0, 0, 1/5)", "equivalent_wavevectors": 2, "frequency_cm-1": 18, "speed_km_per_s": 2.7, "lifetime_ps": 23, "percent_of_heat": 1.9}, {"branch": 3, "at": "q = (1/7, 0, −1/5)", "equivalent_wavevectors": 2, "frequency_cm-1": 43, "speed_km_per_s": 4.0, "lifetime_ps": 9.9, "percent_of_heat": 1.8}], "heat_capacity_weighted_anharmonic_linewidth_percent_of_frequency": 3.5, "cubic_forces_at_classical_thermal_displacements_percent_of_harmonic": 14, "four_phonon_percent_of_heat_carrying_phonons_scattering": 21, "tunnelling_percent_of_conductivity": 18}, "structure": {"cell": {"a": 6.509, "b": 4.956, "c": 8.445, "beta": 107}, "sites": [["Sb", "4e", 0.2417, 0.2051, 0.1184], ["B", "4e", 0.2851, 0.7402, 0.3733], ["O", "4e", 0.1686, 0.6219, 0.4674], ["O", "4e", 0.2256, 0.5028, 0.8173], ["O", "4e", 0.4466, 0.6004, 0.3364]], "relaxed_in": "r²SCAN+rVV10", "starting_structure": "a guess, made by putting other elements into another crystal's structure, and relaxing or resizing it with learned potentials"}, "ground_state": {"method": "r²SCAN+rVV10", "program": "dft", "energy_above_hull_meV_per_atom": 34, "magnetic_order": "none"}, "notes_on_the_results": {"notes": ["The direction of the lowest principal value lies 22° from the normal to a and b.", "The conductivity would be 25% higher without four-phonon scattering, and unchanged in the relaxation-time approximation.", "Our own correction for the longest sound waves, which phono3py's mesh samples poorly, gives 12% of the conductivity.", "The grains' walls are taken to scatter every phonon. The conductivity in grains includes 0.34 W/(m K) of tunnelling, which was calculated again with the walls' scattering added to the modes' widths. The values by axis within one grain include tunnelling.", "Tunnelling isn't calculated again for the mean values without four-phonon scattering and with one isotope of each element, but is held at 0.35 W/(m K).", "By the fitted force constants, the lowest optical mode at Γ is 72 cm⁻¹, with 73% of its kinetic energy on Sb and 25% on O (15% on O1); and the lowest mode of the waves that double the cell, at q = (1/2, 0, 1/2), is 37 cm⁻¹, with 50% of its kinetic energy on Sb and 46% on O (24% on O2 and 17% on O1). Under 40 cm⁻¹ the fit can be off by tens of cm⁻¹, and can hide a weak instability. A mode can be low because its atoms are heavy, so these shares needn't show which atom is held most loosely.", "A separate calculation of its harmonic spectrum, by frozen waves, found no imaginary mode at its own wavevectors.", "The remaining notes are on the crystal's structure and ground state.", "Learned potentials relaxed some other structures of this formula and put them higher, and DFT didn't calculate them, so one may still be lower."]}, "run_times": {"this_property": ["Drawing of randomly displaced supercells: 4 s on 4 vCPUs (AMD EPYC).", "r²SCAN+rVV10 single point, 74 runs: from 6 s (60 atoms, 6 k-points) to 33 s (100 atoms, 6 k-points) on 16 vCPUs (Intel Xeon), summing to 16 min.", "r²SCAN DFPT permittivity and Born charges with their ground state (20 atoms, 36 k-points, further k-points of its own for the field's response): 23 s on 16 vCPUs (Intel Xeon).", "phono3py and FourPhonon, phonon Boltzmann transport with three-phonon scattering and randomly sampled four-phonon processes, after a fit of force constants to given forces (20 atoms, 315 three-phonon q-points): 5.3 min on 16 vCPUs (Intel Xeon).", "Together these used 5.9 vCPU-hours."]}}